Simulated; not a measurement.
{"formula": "Ba3Ga(BO3)3", "space_group": "R-3", "property": "lattice thermal conductivity", "of": {"temperature_K": 300}, "method": {"name": "the phonons' Boltzmann equation with three-phonon, four-phonon and isotope scattering, and wave-like tunnelling between branches, on forces from r²SCAN", "program": "The DFT code, phono3py 4.13 and FourPhonon 1.3, with our own scripts for the force constants", "known_error": "In our test of r²SCAN near 300 K on 44 crystals that are bonded in three dimensions, it lay typically 13% above single crystals' measured values and 50% above polycrystals', and one in ten was off by a factor of 2."}, "notes": ["The crystal is taken as perfectly ordered, and any mixing of its elements on one kind of site, as in a solid solution, would usually lower the conductivity, and greatly if their masses differ widely.", "The conductivity is a mean over directions, for the perfect lattice as it is at 0 K, whether or not that survives to this temperature.", "The force constants were fitted to the forces in 48 randomly displaced supercells, with Born charges found by perturbation theory with r²SCAN.", "The strongest bonds set the cubic forces' share, which says little of a loosely held atom.", "The carriers' medians are weighted by the heat that each mode carries, and that of the free path needn't be the product of the other two. These medians follow whichever modes still carry the heat, so more scattering can raise them.", "Branches are counted from the lowest at each wavevector.", "The phonons' mesh has 135 wavevectors, and a listed mode's share of the heat is that of all its equivalent wavevectors together. The modes nearest Γ also stand for the longer waves that the mesh misses, so their shares, and those of the lowest frequencies, depend on the mesh.", "Tunnelling between branches is in the conductivity, and is left out of the shares of the heat and of the medians.", "Wavevectors q are in the reciprocal axes of the conventional cell.", "The remaining notes are on the crystal's structure and ground state.", "The gap in r²SCAN is typically 20 to 30% too narrow, by our tests."], "structure": {"cell": {"a": 12.63, "c": 9.124}, "sites": [["Ba", "18f", 0.0381, 0.4715, 0.3025], ["Ga", "3a", 0, 0, 0], ["Ga", "3b", 0, 0, 0.5], ["B", "18f", 0.0522, 0.1762, 0.2332], ["O", "18f", 0.0144, 0.2563, 0.1903], ["O", "18f", 0.0267, 0.8881, 0.1359], ["O", "18f", 0.0458, 0.1486, 0.3815]], "relaxed_in": "r²SCAN", "starting_structure": "a guess, made by putting other elements into another crystal's structure, and relaxing or resizing it with learned potentials"}, "values": {"conductivity_W_per_m_K": 3.0, "conductivity_by_axis_W_per_m_K": {"a": 2.7, "b": 2.7, "c": 3.7}, "isotopically_pure_conductivity_W_per_m_K": 3.0, "conductivity_in_100_nm_grains_W_per_m_K": 2.0, "conductivity_by_axis_within_one_100_nm_grain_W_per_m_K": {"a": 1.8, "b": 1.8, "c": 2.5}, "frequency_below_which_heat_is_carried_in_100_nm_grains_cm-1": {"50%": 52, "90%": 156}, "percent_of_heat_by_the_lowest_three_branches_in_100_nm_grains": 76, "lattice_thermal_diffusivity_mm2_per_s": 1.4, "isochoric_heat_capacity_MJ_per_m3_K": 2.16, "heat_carriers": {"median_free_path_nm": 53, "median_speed_km_per_s": 2.9, "median_lifetime_ps": 14, "percent_of_heat_capacity_that_carries_half_the_heat": 0.54}, "frequency_below_which_heat_is_carried_cm-1": {"50%": 51, "90%": 107}, "percent_of_heat_by_frequency_cm-1": {"0 to 40": 32, "40 to 60": 38, "60 to 80": 16, "80 to 100": 3, "100 to 120": 2, "120 to 140": 2, "140 to 160": 1, "160 to 180": 2, "over 180": 4}, "percent_of_heat_by_branch": {"1": 26, "2": 26, "3": 32, "4": 1, "5": 1, "6": 1, "7 to 96": 13}, "modes_that_carry_the_most_heat": [{"branch": 3, "at": "q = (1/3, 0, 0)", "equivalent_wavevectors": 6, "frequency_cm-1": 52, "speed_km_per_s": 4.7, "lifetime_ps": 17, "percent_of_heat": 11.7}, {"branch": 3, "at": "q = (0, 0, 1/5)", "equivalent_wavevectors": 2, "frequency_cm-1": 45, "speed_km_per_s": 5.7, "lifetime_ps": 36, "percent_of_heat": 8.8}, {"branch": 3, "at": "q = (1/3, 0, 1/5)", "equivalent_wavevectors": 6, "frequency_cm-1": 66, "speed_km_per_s": 4.3, "lifetime_ps": 13, "percent_of_heat": 6.0}, {"branch": 2, "at": "q = (1/3, 0, 0)", "equivalent_wavevectors": 6, "frequency_cm-1": 33, "speed_km_per_s": 3.1, "lifetime_ps": 18, "percent_of_heat": 5.5}, {"branch": 1, "at": "q = (1/3, 0, 0)", "equivalent_wavevectors": 6, "frequency_cm-1": 26, "speed_km_per_s": 2.5, "lifetime_ps": 26, "percent_of_heat": 5.4}, {"branch": 1, "at": "q = (0, 1/3, 1/5)", "equivalent_wavevectors": 6, "frequency_cm-1": 35, "speed_km_per_s": 2.9, "lifetime_ps": 23, "percent_of_heat": 4.9}, {"branch": 2, "at": "q = (0, 1/3, 1/5)", "equivalent_wavevectors": 6, "frequency_cm-1": 38, "speed_km_per_s": 2.7, "lifetime_ps": 24, "percent_of_heat": 4.7}, {"branch": 3, "at": "q = (0, 1/3, 1/5)", "equivalent_wavevectors": 6, "frequency_cm-1": 65, "speed_km_per_s": 4.3, "lifetime_ps": 9.5, "percent_of_heat": 4.6}], "heat_capacity_weighted_anharmonic_linewidth_percent_of_frequency": 2.2, "cubic_forces_at_classical_thermal_displacements_percent_of_harmonic": 14, "four_phonon_percent_of_heat_carrying_phonons_scattering": 4, "tunnelling_percent_of_conductivity": 11}, "ground_state": {"method": "r²SCAN", "program": "dft", "energy_above_hull_meV_per_atom": 0, "magnetic_order": "none"}, "notes_on_the_results": {"notes": ["The conductivity would be 4% higher without four-phonon scattering, and unchanged in the relaxation-time approximation.", "Our own correction for the longest sound waves, which phono3py's mesh samples poorly, gives 21% of the conductivity.", "The grains' walls are taken to scatter every phonon. The conductivity in grains includes 0.32 W/(m K) of tunnelling, which was calculated again with the walls' scattering added to the modes' widths. The values by axis within one grain include tunnelling.", "Tunnelling isn't calculated again for the mean values without four-phonon scattering and with one isotope of each element, but is held at 0.32 W/(m K).", "By the fitted force constants, the lowest optical mode at Γ is 83 cm⁻¹, moving the atoms mostly perpendicular to c, with 97% of its kinetic energy on Ba; and the lowest mode of the waves that double the cell, at q = (1/2, 0, 1/2), is 53 cm⁻¹, with 77% of its kinetic energy on Ba and 14% on O. A mode can be low because its atoms are heavy, so these shares needn't show which atom is held most loosely.", "A separate calculation of its harmonic spectrum, by frozen waves, found no imaginary mode at its own wavevectors."]}, "run_times": {"this_property": ["Drawing of randomly displaced supercells: 4 s on 4 vCPUs (AMD EPYC).", "r²SCAN single point, 52 runs: from 7 s (96 atoms, 2 k-points) to 58 s (160 atoms, 2×2×2 k-mesh) on 16 vCPUs (AMD EPYC), summing to 14 min.", "r²SCAN DFPT permittivity and Born charges with their ground state (32 atoms, 3×3×3 k-mesh, further k-points of its own for the field's response): 19 s on 16 vCPUs (AMD EPYC).", "phono3py and FourPhonon, phonon Boltzmann transport with three-phonon scattering and randomly sampled four-phonon processes, after a fit of force constants to given forces (32 atoms, 135 three-phonon q-points): 6.0 min on 16 vCPUs (AMD EPYC).", "Together these used 5.3 vCPU-hours."]}}